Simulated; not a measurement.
{"formula": "AcCrO4F", "space_group": "C2/m", "property": "band gap", "method": {"name": "HSE06, without phonons or spin–orbit coupling, but for the values that name the coupling", "program": "dft", "known_error": "We have no test on chromates, and in our tests on 35 oxides of other early transition metals with wide gaps, HSE06 lay 1.0 eV above the measured edge of absorption on average."}, "notes": ["The chromate ion also absorbs light below this gap, by an excitation within the ion, so the gap is no edge of absorption.", "HSE06's band edges were sought on its k-mesh, at points where the ground state's bands lie at or near their edges, and where its own levels pointed to a narrower gap. So a place that symmetry doesn't fix is usually taken from those bands, and is only rough.", "The change that spin–orbit coupling makes to the gap is from HSE06 made self-consistent with it.", "Coordinates of k are in the reciprocal axes of the conventional cell."], "values": {"band_gap_eV": 4.08, "gap_type": "indirect", "valence_top_at": "Γ", "conduction_bottom_at": "zone-boundary point k = (0, 0, 0.5)", "least_direct_gap_eV": 4.24, "least_direct_gap_at": "near k = (0.05, 0, 0.28)", "band_gap_with_spin_orbit_eV": 4.08, "least_direct_gap_with_spin_orbit_eV": 4.24}, "structure": {"cell": {"a": 9.897, "b": 7.736, "c": 7.022, "beta": 105.09}, "sites": [["Ac", "4i", 0.2089, 0, 0.1254], ["Cr", "4i", 0.3528, 0, 0.7331], ["O", "4i", 0.2644, 0, 0.5043], ["O", "4i", 0.4817, 0, 0.2522], ["O", "8j", 0.189, 0.3308, 0.1474], ["F", "4i", 0.0226, 0, 0.8231]], "relaxed_in": "r²SCAN", "starting_structure": "a guess, made by putting other elements into a known structure and scaling its cell"}, "ground_state": {"method": "r²SCAN", "program": "dft", "energy_above_hull_meV_per_atom": 16, "band_gap_eV": 2.94, "band_gap_with_spin_orbit_eV": 2.93, "magnetic_order": "none"}, "run_times": {"this_property": ["HSE06 single point with band energies (14 atoms, 45 k-points, bands at 7 k-points): 28 s on 32 vCPUs (Intel Xeon).", "HSE06 single point with band energies (14 atoms, 18 k-points, bands at 1 k-point): 18 s on 16 vCPUs (Intel Xeon).", "HSE06+SOC single point with band energies (14 atoms, 18 k-points, bands at 1 k-point): 9.3 min on 32 vCPUs (Intel Xeon).", "Together these used 5.3 vCPU-hours."]}}